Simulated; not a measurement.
{"formula": "Gd2GeAt2", "space_group": "R-3m", "property": "magnetic ground state among collinear orders", "method": {"name": "r²SCAN+rVV10", "program": "dft", "known_error": "On compounds whose moments are Gd's in our tests, it told rightly whether a magnet has a net moment or is an antiferromagnet in 74 of 88, and gave a net moment to 14 of the 68 antiferromagnets."}, "notes": ["The moments are spins alone, and a site's is that within a sphere whose radius is about 0.4 of its atom's shortest bond.", "The values with spin–orbit coupling rest on a further run, with no atom moved and the spins started along c. All the others leave it out.", "Nearly all the compounds of At from which the hull is built are copies of like elements' compounds, so a missing competing phase is likelier than usual.", "Spin–orbit coupling, left out unless a result names it, is strong in At. In our r²SCAN tests it raised four astatides' formation energies by 0.2 eV per At atom, lowered KAtF₄'s by as much, and narrowed the astatides' gaps by up to 0.9 eV.", "The ground state's two gaps alone don't show whether spin–orbit coupling has inverted the bands.", "With spin–orbit coupling a gap in r²SCAN+rVV10 is usually too narrow, unless the bands are inverted, so it needn't be nearer the real one than the gap without."], "caution": "Some of these results are doubtful; see the notes after them.", "values": {"magnetic_order": "antiferromagnetic", "kind_of_order_is_decided_in_this_method": true, "net_moment_μB_per_formula_unit": 0.0, "site_moments_μB": {"Gd": [7.06, -7.06]}, "with_spin_orbit": {"sizes_of_spin_moments_μB": {"Gd": 7.04}}, "without_it_on_the_same_k_points": {"sizes_of_spin_moments_μB": {"Gd": 7.06}}, "list_of_orders": [{"order": "the ground state's order (spins opposed in 1/3 of the Gd–Gd pairs at 3.99 Å and none at 7.72 Å)", "energy_meV_per_magnetic_atom": -14.1}, {"order": "spins opposed in 1/3 of the Gd–Gd pairs at 3.99 Å and all at 7.72 Å", "energy_meV_per_magnetic_atom": -14.1}, {"order": "spins opposed in all of the Gd–Gd pairs at 3.99 Å and all at 7.72 Å", "energy_meV_per_magnetic_atom": -13.1}, {"order": "spins opposed in all of the Gd–Gd pairs at 3.99 Å and none at 7.72 Å", "energy_meV_per_magnetic_atom": -13.0}, {"order": "parallel spins", "energy_meV_per_magnetic_atom": 0}]}, "structure": {"cell": {"a": 4.29, "c": 32.556}, "sites": [["Gd", "6c", 0, 0, 0.3814], ["Ge", "3a", 0, 0, 0], ["At", "6c", 0, 0, 0.2201]], "relaxed_in": "r²SCAN+rVV10", "starting_structure": "a guess, made by putting other elements into another crystal's structure, with its cell estimated from like compounds, by learned potentials and a fit to DFT's volumes"}, "ground_state": {"method": "r²SCAN+rVV10", "program": "dft", "energy_above_hull_meV_per_atom": 0}, "notes_on_the_results": {"notes": ["By their coarse meshes of k-points, the list's energies can be several meV off.", "Spins are opposed in 1/3 of the Gd–Gd pairs at 3.99 Å and in 2/3 at 4.29 Å.", "This is the lowest state found from eight collinear starts. The list's distances and energies, per Gd, are from rougher runs with fewer k-points, on the structure relaxed from parallel spins. With the two compared states relaxed and with the full k-points, this state lies 14.5 meV per Gd below parallel spins. The list leaves out further states, from −5.0 up. In the list, the state at 0 is a metal.", "In r²SCAN+rVV10, a gap as narrow as this crystal's is often half the real one, or less."]}}